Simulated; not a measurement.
{"series": "Wet etching by NH₂O⁻, with 3 further water molecules: Si(SiH₃)–H, with H or F on the centre", "what_changes": "the number of F groups on the centre", "about": "These values are gathered from the members' own records, and the series may have further members that aren't given here. A pair of members is compared in the methods that have both. The methods disagree on it if two put it in opposite orders, each by more than any stated margin, and it's otherwise too close to tell if one is within that margin. Signs are counted likewise. A percentage is null where the mean size is within the margin. Agreement between methods doesn't show that they're right.", "quantities": [{"quantity": "the free-energy barrier at 25 °C, in kJ/mol, as the largest rise from the separate reactants, their complex or an intermediate", "methods_and_checks": ["Each cluster is a free molecule, whose name gives the bond that breaks after a dash, or as atoms 1 and 2 of its SMILES, and one step's rate isn't a film's etch rate. The functionals' values are def2-TZVPD single points by PySCF 2.15.1, in SMD water unless another continuum is named, on B3LYP-D4's structures, which a learned potential proposed, and with B3LYP-D4's vibrations. Any CCSD(T) is Psi4 1.11's DLPNO, with MP2's correction to the basis limit and ωB97M-V's solvation. The separate reactants are the cluster alone, and the etchant with its waters, each at 1 mol/L but for water, which is pure. Every method's barrier is along the path whose top is the lowest found by ωB97M-V, though it may start from a minimum beside that path, and every method's highest free energy is on that same path, which needn't be the lowest by the other methods. These calculations missed their check against measurements. ωB97M-V's barriers are 13 kJ/mol (17%) off on average for molecules in water, and order 49 of 53 clearly different pairs rightly, but its differences are about as far off as the measured ones are large. Against films' etch rates it's 27 kJ/mol (30%) off for Si, Ge and their compounds, and 44 (54%) too low for metals' oxides. It orders only 24 of 35 clear pairs of films rightly, and wrongly makes nitride faster than silica in dilute HF, and Ge slower than Si in H₂O₂."], "members": [{"member": "SiH₂(SiH₃)–H", "note": "Associative.", "ωB97M-V": 75.3, "PBE0-D3(BJ)": 71.6, "r²SCAN-D4": 63.8, "LC-ωPBE-D3(BJ)": 79.2, "CCSD(T)": 87.1, "ωB97M-V in C-PCM": 73.3}, {"member": "Si(SiH₃)F₂–H", "note": "Associative.", "ωB97M-V": 59.5, "PBE0-D3(BJ)": 52.2, "r²SCAN-D4": 40.1, "LC-ωPBE-D3(BJ)": 58.0, "CCSD(T)": 67.7, "ωB97M-V in C-PCM": 61.2}], "agreement": {"margin": 4.0, "all methods": {"on_each_member's_sign": {"agree": 2, "disagree": 0}, "on_each_pair's_order": {"agree": 1, "disagree": 0}}, "PBE0-D3(BJ) against ωB97M-V": {"on_each_member's_sign": {"agree": 2, "disagree": 0}, "on_each_pair's_order": {"agree": 1, "disagree": 0}, "mean_difference": -5.5, "mean_absolute_difference_as_percent_of_the_mean_size": 8.2, "mean_absolute_difference_in_changes_between_members_as_percent_of_their_mean_size": 22.8}, "r²SCAN-D4 against ωB97M-V": {"on_each_member's_sign": {"agree": 2, "disagree": 0}, "on_each_pair's_order": {"agree": 1, "disagree": 0}, "mean_difference": -15.4, "mean_absolute_difference_as_percent_of_the_mean_size": 22.9, "mean_absolute_difference_in_changes_between_members_as_percent_of_their_mean_size": 50.0}, "LC-ωPBE-D3(BJ) against ωB97M-V": {"on_each_member's_sign": {"agree": 2, "disagree": 0}, "on_each_pair's_order": {"agree": 1, "disagree": 0}, "mean_difference": 1.2, "mean_absolute_difference_as_percent_of_the_mean_size": 4.0, "mean_absolute_difference_in_changes_between_members_as_percent_of_their_mean_size": 34.2}, "CCSD(T) against ωB97M-V": {"on_each_member's_sign": {"agree": 2, "disagree": 0}, "on_each_pair's_order": {"agree": 1, "disagree": 0}, "mean_difference": 10.0, "mean_absolute_difference_as_percent_of_the_mean_size": 14.8, "mean_absolute_difference_in_changes_between_members_as_percent_of_their_mean_size": 22.8}, "ωB97M-V in C-PCM against ωB97M-V": {"on_each_member's_sign": {"agree": 2, "disagree": 0}, "on_each_pair's_order": {"agree": 1, "disagree": 0}, "mean_difference": -0.15, "mean_absolute_difference_as_percent_of_the_mean_size": 2.7, "mean_absolute_difference_in_changes_between_members_as_percent_of_their_mean_size": 23.4}}}, {"quantity": "the path's highest free energy above the separate reactants at 25 °C, in kJ/mol", "methods_and_checks": ["Each cluster is a free molecule, whose name gives the bond that breaks after a dash, or as atoms 1 and 2 of its SMILES, and one step's rate isn't a film's etch rate. The functionals' values are def2-TZVPD single points by PySCF 2.15.1, in SMD water unless another continuum is named, on B3LYP-D4's structures, which a learned potential proposed, and with B3LYP-D4's vibrations. Any CCSD(T) is Psi4 1.11's DLPNO, with MP2's correction to the basis limit and ωB97M-V's solvation. The separate reactants are the cluster alone, and the etchant with its waters, each at 1 mol/L but for water, which is pure. Every method's barrier is along the path whose top is the lowest found by ωB97M-V, though it may start from a minimum beside that path, and every method's highest free energy is on that same path, which needn't be the lowest by the other methods. These calculations missed their check against measurements. ωB97M-V's barriers are 13 kJ/mol (17%) off on average for molecules in water, and order 49 of 53 clearly different pairs rightly, but its differences are about as far off as the measured ones are large. Against films' etch rates it's 27 kJ/mol (30%) off for Si, Ge and their compounds, and 44 (54%) too low for metals' oxides. It orders only 24 of 35 clear pairs of films rightly, and wrongly makes nitride faster than silica in dilute HF, and Ge slower than Si in H₂O₂."], "members": [{"member": "SiH₂(SiH₃)–H", "ωB97M-V": 75.3, "PBE0-D3(BJ)": 71.6, "r²SCAN-D4": 63.8, "LC-ωPBE-D3(BJ)": 79.2, "CCSD(T)": 87.1, "ωB97M-V in C-PCM": 73.3}, {"member": "Si(SiH₃)F₂–H", "ωB97M-V": 31.4, "PBE0-D3(BJ)": 32.4, "r²SCAN-D4": 28.0, "LC-ωPBE-D3(BJ)": 35.9, "CCSD(T)": 38.5, "ωB97M-V in C-PCM": 32.3}], "agreement": {"margin": 4.0, "all methods": {"on_each_member's_sign": {"agree": 2, "disagree": 0}, "on_each_pair's_order": {"agree": 1, "disagree": 0}}, "PBE0-D3(BJ) against ωB97M-V": {"on_each_member's_sign": {"agree": 2, "disagree": 0}, "on_each_pair's_order": {"agree": 1, "disagree": 0}, "mean_difference": -1.35, "mean_absolute_difference_as_percent_of_the_mean_size": 4.4, "mean_absolute_difference_in_changes_between_members_as_percent_of_their_mean_size": 10.7}, "r²SCAN-D4 against ωB97M-V": {"on_each_member's_sign": {"agree": 2, "disagree": 0}, "on_each_pair's_order": {"agree": 1, "disagree": 0}, "mean_difference": -7.45, "mean_absolute_difference_as_percent_of_the_mean_size": 14.0, "mean_absolute_difference_in_changes_between_members_as_percent_of_their_mean_size": 18.5}, "LC-ωPBE-D3(BJ) against ωB97M-V": {"on_each_member's_sign": {"agree": 2, "disagree": 0}, "on_each_pair's_order": {"agree": 1, "disagree": 0}, "mean_difference": 4.2, "mean_absolute_difference_as_percent_of_the_mean_size": 7.9, "mean_absolute_difference_in_changes_between_members_as_percent_of_their_mean_size": 1.4}, "CCSD(T) against ωB97M-V": {"on_each_member's_sign": {"agree": 2, "disagree": 0}, "on_each_pair's_order": {"agree": 1, "disagree": 0}, "mean_difference": 9.45, "mean_absolute_difference_as_percent_of_the_mean_size": 17.7, "mean_absolute_difference_in_changes_between_members_as_percent_of_their_mean_size": 10.7}, "ωB97M-V in C-PCM against ωB97M-V": {"on_each_member's_sign": {"agree": 2, "disagree": 0}, "on_each_pair's_order": {"agree": 1, "disagree": 0}, "mean_difference": -0.55, "mean_absolute_difference_as_percent_of_the_mean_size": 2.7, "mean_absolute_difference_in_changes_between_members_as_percent_of_their_mean_size": 6.6}}}]}